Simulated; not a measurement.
{"material": "Pm-3m PbTiO₃(100) on P-4m2 AlInP₂(001) [zincblende (100)]", "family": "junctions of semiconductors and insulators", "design": {"substrate": "AlInP2", "film": "PbTiO3 Pm-3m", "fit": 1}, "method": "One abrupt interface between two stoichiometric slabs in vacuum, at 0 K, with the film strained to the substrate. Indices are on the axes of each space group's standard setting. Each crystal was relaxed beforehand in r²SCAN+rVV10 in VASP. The learned potential PET-MAD ranked its faces and endings, and with D3 chose the arrangement, and but for magnetic metals and some other magnets set the film's thinning and inner displacements and each slab's far face, which DFT holds as they are. r²SCAN+rVV10 in our DFT code (PAW, 480 eV, dipole correction) relaxed up to 6 Å on each side of the interface, and the same atoms of each slab alone, for up to three pairs of endings. The values are those of the pair with the highest work of separation less the cost of its two cuts, which is the potential's less what the bare slabs gain in DFT. A further search with PET-MAD and D3 then tried AlInP₂(001) with endings that keep alternate atoms of a plane, as on a chessboard. Its best pair of endings was relaxed in the same way, with its next if that was within 0.5 J/m², unless the potential put them over 1.5 J/m² behind the first search's best. They're ranked against single points of the first search's leading pair on that build, whose relaxed bare film they use where they share it. In that ranking the cuts' costs are from the bare slabs' DFT energies, with the potential's allowance for one face of a slab having relaxed more than the other. Any lead of under 0.4 J/m² then counts as a tie, as does one against a further pair that rests on the cost of a slab whose two faces are unlike. Band edges are those of the unstrained bulk crystals in HSE06, plus any spin–orbit shift, lined up by the atoms' potentials in each slab's middle, and followed to the interface along any field there. The spin–orbit shifts of PbTiO₃ are HSE06's own, on that build. They're how far the whole zone's edges move, against the mean potential, when the coupling is turned on. The spin–orbit shifts of AlInP₂ are from r²SCAN in VASP.", "check_against_measurements": {"summary": "The valence offsets were compared with published measurements on 103 pairs, whatever face was measured, and the conduction offsets on 40, many of them derived from measured gaps. They were 0.91 and 0.93 eV off (root mean square). Half of the valence offsets were within 0.38 eV, but 19 missed by over 1 eV, and the worst by 3.9 eV. Sorted afterwards, those with a face that is said to be made neutral by a partly filled plane, or with a warning of a field, did no better than predicting no change, and those with a gap of over 6 eV were about 1.2 eV off. The work and the dipole are unchecked. About a fifth of the library was added after this comparison: most of its magnets, ordered alloys and semimetals, every crystal of over 24 atoms, and those with Pr, Nd or a noble gas.", "properties": {"valence offset": {"bar": "missed, with a mean error in a change of 0.92 eV, against a bar of 0.35 and 1.76 for predicting no change", "least_change_taken_as_resolved": "0.95 eV"}, "conduction offset": {"bar": "missed, with a mean error in a change of 0.70 eV, against a bar of 0.35 and 1.42 for predicting no change", "least_change_taken_as_resolved": "0.95 eV"}}}, "warnings": ["Under this face, AlInP₂'s ordered cell has planes with unlike shares of In and Al, where a random alloy's are alike. So its bare levels and the values belong to this ordering and ending, and needn't be the alloy's.", "AlInP₂ is a small ordered cell, which stands for a crystal whose mixed atoms are usually disordered. Its gap and band edges may differ from a random one's by a few tenths of an eV.", "Nothing tests how far the two crystals would react in time, or whether this interface could be grown. Other faces, endings or oxygen contents can give very different values."], "caution": "Some of these results are doubtful; see the notes after them.", "substrate": {"formula": "AlInP2", "space_group": "P-4m2", "lattice_lengths_A": [4.0, 4.0, 5.688], "face": "(001)", "cells_in_the_ending": 2, "outer_planes_before_relaxing": "Al, P₂ at 1.3 Å, In₂ at 2.8 Å", "on_the_relaxed_bare_face": "each element's outermost atom lies at a depth of 0.0 Å for Al, 0.1 Å for P and 1.7 Å for In", "hse06_gap_eV": 2.19, "r2scan_rvv10_gap_without_spin_orbit_coupling_eV": 1.84, "spin_orbit_coupling_included": true, "bare_ionisation_energy_eV": 5.54, "bare_electron_affinity_eV": 3.35}, "film": {"formula": "PbTiO3", "space_group": "Pm-3m", "lattice_lengths_A": [3.93, 3.93, 3.93], "face": "(100)", "cells_in_the_ending": 1, "outer_planes_before_relaxing": "TiO₂, PbO at 2.0 Å", "on_the_relaxed_bare_face": "each element's outermost atom lies at a depth of 0.0 Å for O, 0.1 Å for Ti and 1.8 Å for Pb", "note": "The lattice lengths are the unstrained crystal's, and the bare levels the strained film's.", "hse06_gap_eV": 2.69, "r2scan_rvv10_gap_without_spin_orbit_coupling_eV": 1.9, "spin_orbit_coupling_included": true, "bare_ionisation_energy_eV": 6.23, "bare_electron_affinity_eV": 3.55}, "fit": "2 cells of PbTiO₃(100) on 2 of AlInP₂(001), with [01-1] along [110], in 32.0 Å² and 82 atoms; the film is strained by +1.8% and +1.8% in the plane and −1.1% along its normal", "values": {"valence_offset_eV": -1.81, "conduction_offset_eV": -1.3, "work_of_separation_J_per_m2": 1.85, "shortest_distance_across_A": 1.82, "interface_dipole_eV": -1.11, "alignment": "staggered (type II), with the lower conduction edge in PbTiO₃ and the higher valence edge in AlInP₂"}, "standard_errors": {}, "definitions": {"valence_offset_eV": "The film's valence edge less the substrate's.", "conduction_offset_eV": "The film's conduction edge less the substrate's.", "work_of_separation_J_per_m2": "The energy to part the interface into two relaxed slabs, with the film still strained.", "shortest_distance_across_A": "The shortest distance between an atom of the substrate and one of the film.", "interface_dipole_eV": "How far joining raises the film's levels against the substrate's, from where a common vacuum level puts them."}, "search": ["the learned potential PET-MAD, with D3's dispersion, relaxed 32 placings of 2 pairs of endings in its first search and 48 more in its further one, and has a work of separation of 1.85 J/m² for the reported placing", "AlInP₂(001) is made neutral by a partly filled outer plane, and ends, before relaxing and in 2 cells of its face, in Al, P₂ at 1.3 Å, In₂ at 2.8 Å", "PbTiO₃ ends, before relaxing and in one cell of its face, in TiO₂, PbO at 2.0 Å", "AlInP₂'s indices are on its ordered cell's axes, and its (001) is the (100) face of its parent zincblende"], "other_endings": ["in the same functional, on the earlier build, with AlInP₂ ending in In, P₂ at 1.5 Å, Al₂ at 2.8 Å, which ranks 0.46 J/m² behind: valence offset −0.99 eV, conduction offset −0.48 eV, dipole +0.04 eV and work of separation 1.19 J/m², with a bare ionisation energy of 5.23 eV for AlInP₂ and O–In nearest across (its joined cell's furthest atom, of In, moved 0.96 Å)", "in the same DFT with PbTiO₃ ending in PbO, TiO₂ at 2.0 Å, which ranks 0.52 J/m² behind: valence offset −1.42 eV, conduction offset −0.92 eV, dipole −1.64 eV and work of separation 1.32 J/m², with a bare ionisation energy of 5.32 eV for PbTiO₃ and O–Al nearest across (its joined cell's furthest atom, of Al, moved 0.50 Å)", "in the same functional, on the earlier build, with AlInP₂ ending in In, P₂ at 1.5 Å, Al₂ at 2.8 Å and PbTiO₃ ending in PbO, TiO₂ at 2.0 Å, which ranks 0.86 J/m² behind: valence offset −1.22 eV, conduction offset −0.72 eV, dipole −1.11 eV and work of separation 0.78 J/m², with a bare ionisation energy of 5.23 eV for AlInP₂, a bare ionisation energy of 5.35 eV for PbTiO₃ and O–In nearest across (its joined cell's furthest atom, of In, moved 0.83 Å)", "in the potential alone with AlInP₂ ending in P, In₂ at 1.5 Å, from a further search, which ranks 0.99 J/m² behind there; it didn't go on to DFT"], "bonding": "shortest distance across 1.82 Å (O–Al, the film's atom first); contacts within 1.17 times their covalent radii and 0.7 Å of both atoms' shortest: O–Al 9.4 per nm² at 1.82–1.95 Å, Ti–P 6.3 per nm² at 2.45–2.49 Å", "structure": {"cell_A": [[4.0, 4.0, 0.0], [-4.0, 4.0, 0.0], [0.0, 0.0, 53.76]], "symbols": "Al P P In In P P Al Al P P In In P P Al Al P P In In P P Al Al P P In In P P Al Pb O Ti O O Pb O Ti O O Pb O Ti O O Pb O Ti O O Pb O Ti O O Pb O Ti O O Pb O Ti O O Pb O Ti O O Pb O Ti O O Pb O Ti O O", "substrate_atoms": 32, "positions_from_the_learned_potential_A": [[1.99, 2.0, 6.82], [2.0, 4.2, 6.88], [-2.0, 3.8, 6.88], [-0.0, 8.0, 8.5], [-0.0, 4.0, 8.5], [0.0, 6.0, 10.06], [-0.0, 2.0, 10.07], [2.0, 2.0, 11.35], [2.0, 6.0, 11.35], [2.0, 4.0, 12.65], [-2.0, 4.0, 12.65], [0.0, 0.0, 14.19], [0.0, 4.0, 14.19], [-0.0, 6.0, 15.74], [0.0, 2.0, 15.74], [2.0, 2.0, 17.04], [2.0, 6.0, 17.04], [2.0, 4.0, 18.33], [-2.0, 4.0, 18.33], [0.0, 0.0, 19.88], [0.0, 4.0, 19.88], [-0.0, 6.0, 21.43], [0.0, 2.0, 21.43], [-2.0, 5.96, 22.73], [-2.0, 2.03, 22.74], [2.0, 3.98, 23.94], [-2.01, 4.0, 24.07], [3.91, 4.03, 25.59], [0.08, 4.05, 25.57], [0.1, 6.03, 27.08], [-0.05, 2.03, 27.06], [-1.94, 2.77, 28.33], [-1.54, 3.88, 46.89], [-0.03, 1.55, 46.94], [0.21, 1.72, 45.1], [-0.03, 3.58, 45.07], [2.04, 5.5, 45.06], [-1.74, 3.8, 43.05], [0.01, 1.54, 43.1], [0.08, 1.62, 41.16], [0.08, 3.62, 41.16], [2.08, 5.62, 41.16], [-1.92, 3.62, 39.22], [0.08, 1.62, 39.22], [0.08, 1.62, 37.27], [0.08, 3.62, 37.27], [2.08, 5.62, 37.27], [-1.92, 3.62, 35.33], [0.08, 1.62, 35.33], [0.18, 1.53, 33.41], [0.05, 3.66, 33.39], [2.04, 5.66, 33.4], [-1.85, 3.29, 31.54], [0.04, 1.68, 31.4], [0.43, 1.56, 29.48], [-0.51, 3.65, 29.35], [1.92, 5.45, 29.56], [2.45, 3.88, 46.89], [-0.03, 5.55, 46.94], [0.21, 5.72, 45.1], [-0.03, 7.57, 45.07], [-1.96, 5.5, 45.06], [2.26, 3.8, 43.05], [0.01, 5.54, 43.1], [0.08, 5.62, 41.16], [0.08, 7.62, 41.16], [-1.92, 5.62, 41.16], [2.08, 3.62, 39.22], [0.08, 5.62, 39.22], [0.08, 5.62, 37.27], [0.08, 7.62, 37.27], [-1.92, 5.62, 37.27], [2.08, 3.62, 35.33], [0.08, 5.62, 35.33], [0.13, 5.51, 33.41], [0.05, 7.67, 33.42], [-1.95, 5.68, 33.41], [2.24, 3.52, 31.54], [0.0, 5.76, 31.44], [-0.03, 5.41, 29.48], [-3.25, 3.78, 29.26], [-1.87, 6.1, 29.59]], "relaxed_positions_A": [[1.99, 2.0, 6.82], [2.0, 4.2, 6.88], [-2.0, 3.8, 6.88], [-0.0, 8.0, 8.5], [-0.0, 4.0, 8.5], [0.0, 6.0, 10.06], [-0.0, 2.0, 10.07], [2.0, 2.0, 11.35], [2.0, 6.0, 11.35], [2.0, 4.0, 12.65], [-2.0, 4.0, 12.65], [0.0, 0.0, 14.19], [0.0, 4.0, 14.19], [0.0, 6.0, 15.74], [0.0, 2.0, 15.74], [2.0, 2.0, 17.04], [2.0, 6.0, 17.04], [2.0, 4.0, 18.33], [-2.0, 4.0, 18.33], [0.0, 0.0, 19.88], [0.0, 4.0, 19.88], [0.0, 6.0, 21.43], [0.0, 2.0, 21.43], [-2.0, 5.96, 22.72], [-2.0, 2.02, 22.73], [2.0, 3.98, 23.96], [-2.0, 4.0, 24.08], [3.92, 4.03, 25.58], [0.08, 4.04, 25.57], [0.09, 6.03, 27.1], [-0.04, 2.03, 27.09], [-1.94, 2.79, 28.36], [-1.55, 3.9, 46.92], [-0.04, 1.57, 46.97], [0.21, 1.74, 45.13], [-0.04, 3.6, 45.11], [2.03, 5.52, 45.1], [-1.74, 3.82, 43.08], [0.0, 1.57, 43.13], [0.08, 1.64, 41.19], [0.08, 3.64, 41.19], [2.08, 5.64, 41.19], [-1.92, 3.64, 39.25], [0.08, 1.64, 39.25], [0.08, 1.64, 37.31], [0.08, 3.64, 37.31], [2.08, 5.64, 37.31], [-1.92, 3.64, 35.36], [0.08, 1.64, 35.36], [0.16, 1.54, 33.42], [0.03, 3.69, 33.44], [2.04, 5.67, 33.43], [-1.89, 3.29, 31.54], [0.08, 1.75, 31.45], [0.38, 1.54, 29.49], [-0.51, 3.67, 29.35], [1.96, 5.47, 29.61], [2.45, 3.9, 46.92], [-0.04, 5.57, 46.97], [0.21, 5.74, 45.13], [-0.04, 7.6, 45.11], [-1.97, 5.52, 45.1], [2.26, 3.82, 43.08], [0.0, 5.57, 43.13], [0.08, 5.64, 41.19], [0.08, 7.64, 41.19], [-1.92, 5.64, 41.19], [2.08, 3.64, 39.25], [0.08, 5.64, 39.25], [0.08, 5.64, 37.31], [0.08, 7.64, 37.31], [-1.92, 5.64, 37.31], [2.08, 3.64, 35.36], [0.08, 5.64, 35.36], [0.12, 5.52, 33.42], [0.07, 7.7, 33.45], [-1.95, 5.72, 33.46], [2.19, 3.47, 31.54], [0.0, 5.79, 31.47], [-0.04, 5.43, 29.48], [-3.28, 3.76, 29.3], [-1.89, 6.06, 29.61]], "largest_force_eV_per_A": 0.072}, "notes_on_the_results": {"warnings": ["AlInP₂'s bare levels, and so the dipole, are those of its partly filled plane, and may be far from a real surface's. So may the line-up, where the crystals hardly bond.", "The comparison with measurements was made on an earlier build than this pair's runs, and wasn't repeated on theirs.", "The comparison with measurements had no search of the whole zone, and took every spin–orbit shift from r²SCAN, so it doesn't test how the edges of PbTiO₃ are found here."]}, "run_times": ["structure search with the learned potential PET-MAD and D3 (82 atoms): 226 s on 16 vCPUs (Intel Xeon).", "r²SCAN+rVV10 potentials and edges of a bulk crystal in our DFT code, 2 runs (4 to 5 atoms): 5 to 7 s each on 16 vCPUs (AMD EPYC).", "HSE06 band edges of a bulk crystal in our DFT code, 2 runs (4 to 5 atoms): 5 to 7 s each on 16 vCPUs (AMD EPYC).", "r²SCAN+rVV10 relaxation of a slab in our DFT code, 5 runs (32 to 82 atoms): 38 to 197 s each on 16 vCPUs (AMD EPYC).", "r²SCAN+rVV10 single point of a slab in our DFT code, 5 runs (32 to 82 atoms): 20 to 73 s each on 16 vCPUs (AMD EPYC).", "structure search with the learned potential PET-MAD and D3 (82 atoms): 225 s on 16 vCPUs (AMD EPYC).", "r²SCAN+rVV10 single point of a slab in our DFT code, 7 runs (32 to 82 atoms): 23 to 316 s each on 8 vCPUs (AMD EPYC, Intel Xeon).", "potentials and band edges of a bulk crystal in our DFT code, in r²SCAN+rVV10, 2 runs (4 to 5 atoms): 3 to 5 s each on 16 vCPUs (AMD EPYC, Intel Xeon).", "r²SCAN+rVV10 relaxation of a slab in our DFT code, 3 runs (50 to 82 atoms): 66 to 474 s each on 16 vCPUs (Intel Xeon).", "r²SCAN+rVV10 relaxation of a slab in our DFT code (32 atoms): 91 s on 8 vCPUs (Intel Xeon).", "energies of bare slabs, with their faces cut and relaxed, in the learned potential PET-MAD with D3, 2 runs (32 to 50 atoms): 47 to 74 s each on 4 vCPUs (AMD EPYC).", "HSE06 band edges of AlInP₂, at listed points and over the zone, in our DFT code (4 atoms): 9 s on 16 vCPUs (AMD EPYC).", "HSE06 band edges of PbTiO₃, at listed points and over the zone, in our DFT code (5 atoms): 7 s on 16 vCPUs (AMD EPYC).", "HSE06 band edges of PbTiO₃ over the zone, without and with spin–orbit coupling, each started from r²SCAN, in our DFT code (5 atoms): 71 s on 16 vCPUs (Intel Xeon)."]}